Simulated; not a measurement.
{"material": "P4₂/mnm TiO₂(100) on I4₁/a NbO₂(100)", "family": "junctions of semiconductors and insulators", "design": {"substrate": "NbO2", "film": "TiO2", "fit": 1}, "method": "One abrupt interface between two stoichiometric slabs in vacuum, at 0 K, with the film strained to the substrate. Indices are on the axes of each space group's standard setting. Each crystal was relaxed beforehand in r²SCAN+rVV10 in VASP. The learned potential PET-MAD ranked its faces and endings, and with D3 chose the arrangement, and but for magnetic metals and some other magnets set the film's thinning and inner displacements and each slab's far face, which DFT holds as they are. r²SCAN+rVV10 in our DFT code (PAW, 480 eV, dipole correction) relaxed up to 6 Å on each side of the interface, and the same atoms of each slab alone, for up to three pairs of endings. The values are those of the pair with the highest work of separation less the cost of its two cuts, which is the potential's less what the bare slabs gain in DFT. Band edges are those of the unstrained bulk crystals in HSE06, plus any spin–orbit shift from r²SCAN in VASP, lined up by the atoms' potentials in each slab's middle, and followed to the interface along any field there.", "check_against_measurements": {"summary": "The valence offsets were compared with published measurements on 103 pairs, whatever face was measured, and the conduction offsets on 40, many of them derived from measured gaps. They were 0.91 and 0.93 eV off (root mean square). Half of the valence offsets were within 0.38 eV, but 19 missed by over 1 eV, and the worst by 3.9 eV. Sorted afterwards, those with a face that is said to be made neutral by a partly filled plane, or with a warning of a field, did no better than predicting no change, and those with a gap of over 6 eV were about 1.2 eV off. The work and the dipole are unchecked. About a fifth of the library was added after this comparison: most of its magnets, ordered alloys and semimetals, every crystal of over 24 atoms, and those with Pr, Nd or a noble gas.", "properties": {"valence offset": {"bar": "missed, with a mean error in a change of 0.92 eV, against a bar of 0.35 and 1.76 for predicting no change", "least_change_taken_as_resolved": "0.95 eV"}, "conduction offset": {"bar": "missed, with a mean error in a change of 0.70 eV, against a bar of 0.35 and 1.42 for predicting no change", "least_change_taken_as_resolved": "0.95 eV"}}}, "known_limit": "Our DFT code often warns that a k-mesh, which is shifted off Γ, lacks the crystal's symmetry. For 107 bulk crystals with that warning, the HSE06 gaps were within 0.1 eV of VASP's. Its effect on the slabs is untested.", "warnings": ["Only those faces of NbO₂ that have small cells were tried, so it may have one of lower energy.", "Nothing tests how far the two crystals would react in time, or whether this interface could be grown. Other faces, endings or oxygen contents can give very different values."], "caution": "Some of these results are doubtful; see the notes after them.", "substrate": {"formula": "NbO2", "space_group": "I4_1/a", "lattice_lengths_A": [13.685, 13.685, 5.986], "face": "(100)", "cells_in_the_ending": 1, "outer_planes_before_relaxing": "O₄, Nb₈O₈ at 1.5 Å, O₄ at 3.0 Å", "on_the_relaxed_bare_face": "each element's outermost atom lies at a depth of 0.0 Å for O and 1.1 Å for Nb", "hse06_gap_eV": 1.52, "r2scan_rvv10_gap_without_spin_orbit_coupling_eV": 0.72, "spin_orbit_coupling_included": true, "bare_ionisation_energy_eV": 4.9, "bare_electron_affinity_eV": 3.38}, "film": {"formula": "TiO2", "space_group": "P4_2/mnm", "lattice_lengths_A": [4.587, 4.587, 2.957], "face": "(100)", "cells_in_the_ending": 1, "outer_planes_before_relaxing": "O, Ti at 0.9 Å, O at 1.8 Å, O at 2.3 Å", "on_the_relaxed_bare_face": "each element's outermost atom lies at a depth of 0.0 Å for O and 1.0 Å for Ti", "note": "The lattice lengths are the unstrained crystal's, and the bare levels the strained film's.", "hse06_gap_eV": 3.37, "r2scan_rvv10_gap_without_spin_orbit_coupling_eV": 2.21, "spin_orbit_coupling_included": false, "bare_ionisation_energy_eV": 8.33, "bare_electron_affinity_eV": 4.95}, "fit": "6 cells of TiO₂(100) on 1 of NbO₂(100), with [001] along [001], in 81.9 Å² and 336 atoms; the film is strained by +1.2% and −0.6% in the plane and −0.4% along its normal", "values": {"valence_offset_eV": -2.04, "conduction_offset_eV": -0.18, "work_of_separation_J_per_m2": 1.13, "shortest_distance_across_A": 1.97, "interface_dipole_eV": 1.39, "alignment": "staggered (type II), with the lower conduction edge in TiO₂ and the higher valence edge in NbO₂"}, "standard_errors": {"work_of_separation_J_per_m2": 0.01, "valence_offset_eV": 0.08, "conduction_offset_eV": 0.08, "interface_dipole_eV": 0.08, "shortest_distance_across_A": 0.01}, "definitions": {"valence_offset_eV": "The film's valence edge less the substrate's.", "conduction_offset_eV": "The film's conduction edge less the substrate's.", "work_of_separation_J_per_m2": "The energy to part the interface into two relaxed slabs, with the film still strained.", "shortest_distance_across_A": "The shortest distance between an atom of the substrate and one of the film.", "interface_dipole_eV": "How far joining raises the film's levels against the substrate's, from where a common vacuum level puts them.", "standard_errors": "Rough allowances for tied endings, a field in a slab, charge in r²SCAN's bands or a semimetal's gap on the k-mesh. They aren't statistical, and leave out the method's own error."}, "search": ["the learned potential PET-MAD, with D3's dispersion, relaxed 32 placings of 2 pairs of endings, and has a work of separation of 1.33 J/m² for this one", "NbO₂ ends, before relaxing and in one cell of its face, in O₄, Nb₈O₈ at 1.5 Å, O₄ at 3.0 Å", "TiO₂ ends, before relaxing and in one cell of its face, in O, Ti at 0.9 Å, O at 1.8 Å, O at 2.3 Å"], "other_endings": ["in the same DFT with NbO₂ ending in another arrangement of the same planes, which ranks 0.05 J/m² behind: valence offset −1.88 eV, conduction offset −0.03 eV, dipole +1.55 eV and work of separation 1.10 J/m², with a bare ionisation energy of 4.89 eV for NbO₂ and O–Nb nearest across (its joined cell's furthest atom, of O, moved 1.38 Å; less sure, for a field in a slab, next to no gap in the joined cell, states deep in a bare slab's gap and a rearranged joined cell)", "another pair of endings ties with the first, in this ranking or in the potential's alone, so its values could have come first"], "bonding": "shortest distance across 1.97 Å (Ti–O, the film's atom first); contacts within 1.17 times their covalent radii and 0.7 Å of both atoms' shortest: Ti–O 2.4 per nm² at 1.97–2.05 Å, O–Nb 6.1 per nm² at 1.99–2.16 Å", "structure": {"cell_A": [[5.986, 0.0, 0.0], [0.0, 13.685, 0.0], [0.0, 0.0, 60.48]], "symbols": "O O O O Nb Nb O O Nb Nb O O Nb Nb O O O O Nb Nb O O O O O O O O Nb Nb O O O O Nb Nb O O Nb Nb O O Nb Nb O O O O O O O O Nb Nb O O Nb Nb O O Nb Nb O O O O Nb Nb O O O O O O O O Nb Nb O O O O Nb Nb O O Nb Nb O O Nb Nb O O O O O O O O Nb Nb Nb Nb O O O O Nb Nb O O O O Nb Nb O O O O O O O O Nb Nb O O O O Nb Nb O O Nb Nb O O Nb Nb O O O O O O O O Nb Nb O O Nb Nb O O Nb Nb O O O O Nb Nb O O O O O O O O Nb Nb O O O O Nb Nb O O Nb Nb O O Nb Nb O O O O O Ti O O Ti O O Ti O O Ti O O Ti O O Ti O O Ti O O Ti O O Ti O O Ti O O Ti O O Ti O O Ti O O Ti O O Ti O O Ti O O Ti O O Ti O O Ti O O Ti O O Ti O O Ti O O Ti O O Ti O O Ti O O Ti O O Ti O O Ti O O Ti O O Ti O O Ti O O Ti O O Ti O O Ti O O Ti O O Ti O O Ti O O Ti O O Ti O O Ti O O Ti O O Ti O O Ti O O Ti O O Ti O O Ti O O Ti O O Ti O", "substrate_atoms": 192, "positions_from_the_learned_potential_A": [[5.25, 8.52, 7.56], [5.23, 1.68, 7.56], [2.24, 8.53, 7.59], [2.25, 1.69, 7.59], [5.43, 11.94, 9.08], [5.05, 5.1, 9.08], [3.69, 13.24, 8.73], [0.79, 6.4, 8.73], [0.74, 8.35, 8.77], [3.75, 1.51, 8.78], [0.77, 3.79, 8.77], [3.71, 10.64, 8.77], [3.75, 8.68, 8.72], [0.73, 1.84, 8.72], [3.69, 3.66, 8.68], [0.8, 10.5, 8.68], [0.8, 13.36, 8.63], [3.69, 6.52, 8.63], [2.39, 5.1, 9.25], [2.1, 11.94, 9.26], [2.24, 8.53, 10.19], [2.24, 1.68, 10.19], [5.23, 8.52, 10.18], [5.24, 1.67, 10.18], [4.97, 12.09, 10.86], [5.51, 5.25, 10.87], [2.31, 12.0, 11.07], [2.18, 5.16, 11.07], [2.05, 1.79, 12.23], [2.44, 8.63, 12.23], [3.7, 7.06, 12.26], [0.79, 0.22, 12.25], [0.73, 3.3, 12.28], [3.75, 10.14, 12.28], [0.54, 11.92, 12.28], [3.94, 5.08, 12.28], [3.75, 3.12, 12.21], [0.73, 9.96, 12.21], [3.86, 12.21, 12.47], [0.64, 5.37, 12.48], [0.78, 7.3, 12.29], [3.7, 0.45, 12.28], [5.1, 8.6, 12.45], [5.37, 1.76, 12.45], [2.25, 11.97, 13.71], [2.24, 5.13, 13.71], [5.19, 11.98, 13.87], [5.29, 5.13, 13.87], [2.3, 1.71, 14.22], [2.19, 8.55, 14.22], [5.23, 1.71, 14.38], [5.25, 8.56, 14.38], [2.42, 5.13, 15.62], [2.07, 11.97, 15.62], [0.73, 6.49, 15.75], [3.76, 13.33, 15.75], [3.59, 1.56, 15.75], [0.9, 8.4, 15.75], [3.75, 10.6, 15.75], [0.74, 3.75, 15.75], [0.93, 1.84, 15.76], [3.56, 8.68, 15.76], [0.7, 10.44, 15.76], [3.79, 3.6, 15.76], [3.81, 6.67, 15.76], [0.68, 13.52, 15.76], [5.39, 11.97, 15.9], [5.08, 5.13, 15.9], [5.22, 1.72, 17.11], [5.25, 8.56, 17.11], [2.31, 1.71, 17.3], [2.18, 8.55, 17.3], [2.18, 5.14, 17.64], [2.31, 11.98, 17.64], [5.25, 5.13, 17.82], [5.22, 11.97, 17.82], [5.08, 8.56, 19.03], [5.39, 1.72, 19.03], [0.68, 0.17, 19.17], [3.81, 7.01, 19.17], [3.79, 10.09, 19.18], [0.7, 3.25, 19.18], [3.56, 5.0, 19.18], [0.93, 11.84, 19.18], [0.74, 9.93, 19.18], [3.75, 3.09, 19.18], [0.9, 5.28, 19.18], [3.59, 12.12, 19.18], [3.76, 0.36, 19.18], [0.73, 7.2, 19.18], [2.07, 1.71, 19.31], [2.42, 8.55, 19.31], [5.25, 5.13, 20.56], [5.23, 11.97, 20.56], [2.19, 5.13, 20.71], [2.3, 11.98, 20.71], [5.29, 8.55, 21.06], [5.19, 1.71, 21.06], [2.24, 8.56, 21.22], [2.25, 1.71, 21.22], [5.42, 11.97, 22.47], [5.06, 5.13, 22.47], [0.59, 8.4, 22.59], [3.89, 1.56, 22.59], [3.73, 13.33, 22.59], [0.76, 6.49, 22.59], [0.76, 3.75, 22.59], [3.73, 10.6, 22.59], [3.92, 8.68, 22.6], [0.57, 1.84, 22.6], [3.69, 3.6, 22.6], [0.8, 10.44, 22.6], [0.81, 13.52, 22.6], [3.68, 6.67, 22.6], [2.4, 5.13, 22.75], [2.09, 11.97, 22.75], [2.23, 8.56, 23.95], [2.26, 1.72, 23.95], [5.3, 8.55, 24.14], [5.17, 1.71, 24.14], [5.17, 11.98, 24.48], [5.3, 5.14, 24.48], [2.26, 11.97, 24.67], [2.23, 5.13, 24.67], [2.09, 1.72, 25.87], [2.4, 8.56, 25.87], [3.68, 7.01, 26.01], [0.81, 0.17, 26.01], [0.8, 3.25, 26.02], [3.69, 10.09, 26.02], [0.57, 11.84, 26.02], [3.92, 5.0, 26.02], [3.73, 3.09, 26.02], [0.76, 9.93, 26.02], [3.89, 12.12, 26.03], [0.59, 5.28, 26.03], [0.76, 7.2, 26.03], [3.73, 0.36, 26.03], [5.06, 8.55, 26.15], [5.42, 1.71, 26.15], [2.25, 11.97, 27.4], [2.24, 5.13, 27.4], [5.19, 11.98, 27.56], [5.29, 5.13, 27.56], [2.3, 1.71, 27.91], [2.19, 8.55, 27.91], [5.23, 1.71, 28.06], [5.25, 8.56, 28.06], [2.36, 5.12, 29.39], [2.11, 11.96, 29.32], [0.69, 6.48, 29.42], [3.77, 13.31, 29.41], [3.59, 1.54, 29.42], [0.91, 8.38, 29.44], [3.78, 10.6, 29.46], [0.71, 3.76, 29.47], [0.92, 1.83, 29.42], [3.58, 8.68, 29.4], [0.73, 10.42, 29.46], [3.76, 3.56, 29.45], [3.77, 6.67, 29.43], [0.72, 13.5, 29.4], [5.45, 11.95, 29.49], [5.02, 5.11, 29.57], [5.28, 1.67, 30.78], [5.26, 8.54, 30.83], [2.28, 1.66, 30.94], [2.25, 8.54, 30.95], [1.95, 5.23, 31.45], [2.26, 12.05, 31.38], [5.3, 5.22, 31.56], [5.21, 12.09, 31.43], [5.16, 8.62, 32.74], [5.4, 1.73, 32.7], [0.8, 0.22, 32.72], [3.8, 7.04, 32.86], [3.82, 10.15, 32.59], [0.68, 3.27, 32.89], [3.53, 4.98, 32.48], [0.66, 11.88, 32.85], [0.85, 10.0, 32.64], [3.72, 3.05, 32.6], [0.49, 5.37, 33.23], [3.63, 12.15, 32.81], [3.79, 0.38, 32.79], [0.84, 7.29, 32.92], [2.06, 1.78, 32.9], [2.5, 8.61, 32.92], [4.8, 4.79, 34.09], [5.19, 12.03, 34.03], [2.15, 4.9, 34.02], [2.18, 12.06, 34.04], [1.38, 8.03, 52.92], [2.88, 7.54, 51.96], [1.39, 6.34, 51.16], [2.88, 8.73, 50.59], [1.38, 9.76, 49.71], [2.88, 6.0, 48.82], [1.39, 8.27, 48.32], [2.88, 7.45, 47.41], [1.38, 6.58, 46.5], [2.88, 8.86, 46.04], [1.38, 9.73, 45.13], [2.88, 6.03, 44.21], [1.38, 8.32, 43.75], [2.88, 7.45, 42.84], [1.38, 6.58, 41.93], [2.88, 8.86, 41.47], [1.38, 9.73, 40.56], [2.89, 5.99, 39.66], [1.45, 8.27, 39.29], [2.99, 7.36, 38.36], [1.42, 6.5, 37.53], [2.7, 8.78, 37.08], [1.18, 9.49, 36.11], [3.25, 6.53, 35.53], [1.38, 3.47, 52.92], [2.88, 2.98, 51.96], [1.39, 1.78, 51.16], [2.88, 4.17, 50.59], [1.38, 5.2, 49.71], [2.88, 1.44, 48.82], [1.39, 3.71, 48.32], [2.88, 2.88, 47.41], [1.38, 2.02, 46.5], [2.88, 4.29, 46.04], [1.38, 5.16, 45.13], [2.88, 1.47, 44.21], [1.38, 3.75, 43.75], [2.88, 2.88, 42.84], [1.38, 2.02, 41.93], [2.88, 4.29, 41.47], [1.38, 5.16, 40.56], [2.87, 1.45, 39.57], [1.41, 3.76, 39.07], [2.91, 2.95, 38.23], [1.36, 1.94, 37.29], [3.07, 4.22, 36.71], [1.91, 5.52, 35.98], [2.54, 1.43, 34.81], [1.38, 12.59, 52.92], [2.88, 12.1, 51.96], [1.39, 10.9, 51.16], [2.88, 13.3, 50.59], [1.38, 0.64, 49.71], [2.88, 10.56, 48.82], [1.39, 12.83, 48.32], [2.88, 12.01, 47.41], [1.38, 11.14, 46.5], [2.88, 13.42, 46.04], [1.38, 0.6, 45.13], [2.88, 10.59, 44.21], [1.38, 12.88, 43.75], [2.88, 12.01, 42.84], [1.38, 11.14, 41.93], [2.88, 13.42, 41.47], [1.38, 0.6, 40.56], [2.85, 10.6, 39.52], [1.33, 12.83, 38.97], [2.85, 11.95, 38.18], [1.25, 11.05, 37.03], [2.74, 13.33, 36.61], [1.27, 0.68, 36.03], [2.55, 9.36, 34.76], [4.37, 8.03, 52.92], [5.87, 7.54, 51.96], [4.38, 6.34, 51.16], [5.87, 8.73, 50.59], [4.37, 9.76, 49.71], [5.87, 6.0, 48.82], [4.38, 8.27, 48.32], [5.87, 7.45, 47.41], [4.38, 6.58, 46.5], [5.87, 8.86, 46.04], [4.38, 9.73, 45.13], [5.87, 6.03, 44.21], [4.38, 8.32, 43.75], [5.87, 7.45, 42.84], [4.38, 6.58, 41.93], [5.87, 8.86, 41.47], [4.38, 9.73, 40.56], [5.88, 6.01, 39.71], [4.38, 8.28, 39.27], [5.97, 7.43, 38.47], [4.54, 6.46, 37.57], [5.72, 8.75, 37.06], [4.19, 9.48, 36.08], [0.3, 6.23, 35.18], [4.37, 3.47, 52.92], [5.87, 2.98, 51.96], [4.38, 1.78, 51.16], [5.87, 4.17, 50.59], [4.37, 5.2, 49.71], [5.87, 1.44, 48.82], [4.38, 3.71, 48.32], [5.87, 2.88, 47.41], [4.38, 2.02, 46.5], [5.87, 4.29, 46.04], [4.38, 5.16, 45.13], [5.87, 1.47, 44.21], [4.38, 3.75, 43.75], [5.87, 2.88, 42.84], [4.38, 2.02, 41.93], [5.87, 4.29, 41.47], [4.38, 5.16, 40.56], [5.87, 1.43, 39.58], [4.38, 3.75, 39.1], [5.89, 2.97, 38.22], [4.34, 1.93, 37.28], [5.93, 4.15, 36.78], [4.76, 5.38, 35.99], [5.57, 1.36, 34.82], [4.37, 12.59, 52.92], [5.87, 12.1, 51.96], [4.38, 10.9, 51.16], [5.87, 13.3, 50.59], [4.37, 0.64, 49.71], [5.87, 10.56, 48.82], [4.38, 12.83, 48.32], [5.87, 12.01, 47.41], [4.38, 11.14, 46.5], [5.87, 13.42, 46.04], [4.38, 0.6, 45.13], [5.87, 10.59, 44.21], [4.38, 12.88, 43.75], [5.87, 12.01, 42.84], [4.38, 11.14, 41.93], [5.87, 13.42, 41.47], [4.38, 0.6, 40.56], [5.85, 10.59, 39.52], [4.31, 12.83, 38.97], [5.84, 11.96, 38.19], [4.26, 11.04, 37.04], [5.73, 13.33, 36.65], [4.28, 0.7, 35.98], [5.5, 9.29, 34.73]], "relaxed_positions_A": [[5.25, 8.52, 7.56], [5.23, 1.68, 7.56], [2.24, 8.53, 7.59], [2.25, 1.69, 7.59], [5.43, 11.94, 9.08], [5.05, 5.1, 9.08], [3.69, 13.24, 8.73], [0.79, 6.4, 8.73], [0.74, 8.35, 8.77], [3.75, 1.51, 8.78], [0.77, 3.79, 8.77], [3.71, 10.64, 8.77], [3.75, 8.68, 8.72], [0.73, 1.84, 8.72], [3.69, 3.66, 8.68], [0.8, 10.5, 8.68], [0.8, 13.36, 8.63], [3.69, 6.52, 8.63], [2.39, 5.1, 9.25], [2.1, 11.94, 9.26], [2.24, 8.53, 10.19], [2.24, 1.68, 10.19], [5.23, 8.52, 10.18], [5.24, 1.67, 10.18], [4.97, 12.09, 10.86], [5.51, 5.25, 10.87], [2.31, 12.0, 11.07], [2.18, 5.16, 11.07], [2.05, 1.79, 12.23], [2.44, 8.63, 12.23], [3.7, 7.06, 12.26], [0.79, 0.22, 12.25], [0.73, 3.3, 12.28], [3.75, 10.14, 12.28], [0.54, 11.92, 12.28], [3.94, 5.08, 12.28], [3.75, 3.12, 12.21], [0.73, 9.96, 12.21], [3.86, 12.21, 12.47], [0.64, 5.37, 12.48], [0.78, 7.3, 12.29], [3.7, 0.45, 12.28], [5.1, 8.6, 12.45], [5.37, 1.76, 12.45], [2.25, 11.97, 13.71], [2.24, 5.13, 13.71], [5.19, 11.98, 13.87], [5.29, 5.13, 13.87], [2.3, 1.71, 14.22], [2.19, 8.55, 14.22], [5.23, 1.71, 14.38], [5.25, 8.56, 14.38], [2.42, 5.13, 15.62], [2.07, 11.97, 15.62], [0.73, 6.49, 15.75], [3.76, 13.33, 15.75], [3.59, 1.56, 15.75], [0.9, 8.4, 15.75], [3.75, 10.6, 15.75], [0.74, 3.75, 15.75], [0.93, 1.84, 15.76], [3.56, 8.68, 15.76], [0.7, 10.44, 15.76], [3.79, 3.6, 15.76], [3.81, 6.67, 15.76], [0.68, 13.52, 15.76], [5.39, 11.97, 15.9], [5.08, 5.13, 15.9], [5.22, 1.72, 17.11], [5.25, 8.56, 17.11], [2.31, 1.71, 17.3], [2.18, 8.55, 17.3], [2.18, 5.14, 17.64], [2.31, 11.98, 17.64], [5.25, 5.13, 17.82], [5.22, 11.97, 17.82], [5.08, 8.56, 19.03], [5.39, 1.72, 19.03], [0.68, 0.17, 19.17], [3.81, 7.01, 19.17], [3.79, 10.09, 19.18], [0.7, 3.25, 19.18], [3.56, 5.0, 19.18], [0.93, 11.84, 19.18], [0.74, 9.93, 19.18], [3.75, 3.09, 19.18], [0.9, 5.28, 19.18], [3.59, 12.12, 19.18], [3.76, 0.36, 19.18], [0.73, 7.2, 19.18], [2.07, 1.71, 19.31], [2.42, 8.55, 19.31], [5.25, 5.13, 20.56], [5.23, 11.97, 20.56], [2.19, 5.13, 20.71], [2.3, 11.98, 20.71], [5.29, 8.55, 21.06], [5.19, 1.71, 21.06], [2.24, 8.56, 21.22], [2.25, 1.71, 21.22], [5.42, 11.97, 22.47], [5.06, 5.13, 22.47], [0.59, 8.4, 22.59], [3.89, 1.56, 22.59], [3.73, 13.33, 22.59], [0.76, 6.49, 22.59], [0.76, 3.75, 22.59], [3.73, 10.6, 22.59], [3.92, 8.68, 22.6], [0.57, 1.84, 22.6], [3.69, 3.6, 22.6], [0.8, 10.44, 22.6], [0.81, 13.52, 22.6], [3.68, 6.67, 22.6], [2.4, 5.13, 22.75], [2.09, 11.97, 22.75], [2.23, 8.56, 23.95], [2.26, 1.72, 23.95], [5.3, 8.55, 24.14], [5.17, 1.71, 24.14], [5.17, 11.98, 24.48], [5.3, 5.14, 24.48], [2.26, 11.97, 24.67], [2.23, 5.13, 24.67], [2.09, 1.72, 25.87], [2.4, 8.56, 25.87], [3.68, 7.01, 26.01], [0.81, 0.17, 26.01], [0.8, 3.25, 26.02], [3.69, 10.09, 26.02], [0.57, 11.84, 26.02], [3.92, 5.0, 26.02], [3.73, 3.09, 26.02], [0.76, 9.93, 26.02], [3.89, 12.12, 26.03], [0.59, 5.28, 26.03], [0.76, 7.2, 26.03], [3.73, 0.36, 26.03], [5.06, 8.55, 26.15], [5.42, 1.71, 26.15], [2.25, 11.97, 27.4], [2.24, 5.13, 27.4], [5.19, 11.98, 27.56], [5.29, 5.13, 27.56], [2.3, 1.71, 27.91], [2.19, 8.55, 27.91], [5.23, 1.71, 28.06], [5.25, 8.56, 28.06], [2.36, 5.15, 29.43], [2.14, 11.98, 29.31], [0.68, 6.52, 29.43], [3.77, 13.32, 29.44], [3.58, 1.6, 29.43], [0.92, 8.41, 29.44], [3.78, 10.63, 29.48], [0.69, 3.77, 29.49], [0.92, 1.87, 29.42], [3.58, 8.68, 29.42], [0.72, 10.46, 29.47], [3.77, 3.54, 29.44], [3.77, 6.72, 29.46], [0.74, 13.51, 29.4], [5.43, 11.99, 29.5], [5.0, 5.14, 29.58], [5.29, 1.66, 30.8], [5.27, 8.56, 30.84], [2.26, 1.64, 30.95], [2.24, 8.58, 30.96], [1.9, 5.27, 31.5], [2.17, 12.04, 31.4], [5.3, 5.24, 31.58], [5.2, 12.08, 31.46], [5.18, 8.64, 32.74], [5.35, 1.73, 32.7], [0.78, 0.22, 32.76], [3.82, 7.06, 32.89], [3.85, 10.16, 32.63], [0.67, 3.25, 32.85], [3.54, 5.0, 32.46], [0.53, 11.89, 32.93], [0.87, 10.03, 32.7], [3.69, 3.06, 32.63], [0.5, 5.39, 33.23], [3.5, 12.15, 32.79], [3.78, 0.36, 32.8], [0.85, 7.32, 32.95], [2.04, 1.77, 32.91], [2.5, 8.63, 32.92], [4.82, 4.77, 34.09], [5.07, 12.04, 34.09], [2.12, 4.85, 34.04], [2.11, 12.08, 34.07], [1.4, 8.0, 52.92], [2.89, 7.5, 51.96], [1.41, 6.31, 51.17], [2.9, 8.7, 50.59], [1.39, 9.73, 49.72], [2.9, 5.97, 48.82], [1.4, 8.24, 48.32], [2.9, 7.41, 47.42], [1.4, 6.54, 46.5], [2.9, 8.82, 46.04], [1.4, 9.69, 45.13], [2.9, 6.0, 44.22], [1.4, 8.28, 43.76], [2.9, 7.41, 42.85], [1.4, 6.54, 41.93], [2.9, 8.82, 41.47], [1.4, 9.69, 40.56], [2.91, 5.98, 39.69], [1.47, 8.26, 39.3], [3.03, 7.33, 38.35], [1.44, 6.48, 37.54], [2.75, 8.76, 37.09], [1.19, 9.47, 36.13], [3.25, 6.49, 35.54], [1.4, 3.43, 52.92], [2.89, 2.94, 51.96], [1.41, 1.75, 51.17], [2.9, 4.14, 50.59], [1.39, 5.17, 49.72], [2.9, 1.4, 48.82], [1.4, 3.68, 48.32], [2.9, 2.85, 47.42], [1.4, 1.98, 46.5], [2.9, 4.26, 46.04], [1.4, 5.13, 45.13], [2.9, 1.44, 44.22], [1.4, 3.72, 43.76], [2.9, 2.85, 42.85], [1.4, 1.98, 41.93], [2.9, 4.26, 41.47], [1.4, 5.13, 40.56], [2.89, 1.43, 39.62], [1.42, 3.76, 39.1], [2.91, 2.92, 38.23], [1.39, 1.91, 37.31], [3.07, 4.17, 36.73], [1.91, 5.46, 35.98], [2.53, 1.43, 34.82], [1.4, 12.56, 52.92], [2.89, 12.07, 51.96], [1.41, 10.87, 51.17], [2.9, 13.26, 50.59], [1.39, 0.61, 49.72], [2.9, 10.53, 48.82], [1.4, 12.8, 48.32], [2.9, 11.97, 47.42], [1.4, 11.1, 46.5], [2.9, 13.38, 46.04], [1.4, 0.57, 45.13], [2.9, 10.56, 44.22], [1.4, 12.84, 43.76], [2.9, 11.97, 42.85], [1.4, 11.1, 41.93], [2.9, 13.38, 41.47], [1.4, 0.57, 40.56], [2.88, 10.59, 39.56], [1.35, 12.83, 38.99], [2.85, 11.93, 38.2], [1.28, 11.04, 37.07], [2.78, 13.33, 36.63], [1.32, 0.64, 36.05], [2.57, 9.33, 34.78], [4.39, 8.0, 52.92], [5.89, 7.5, 51.96], [4.4, 6.31, 51.17], [5.89, 8.7, 50.59], [4.39, 9.73, 49.72], [5.89, 5.97, 48.82], [4.4, 8.24, 48.32], [5.89, 7.41, 47.42], [4.39, 6.54, 46.5], [5.89, 8.82, 46.04], [4.39, 9.69, 45.13], [5.89, 6.0, 44.22], [4.4, 8.28, 43.76], [5.89, 7.41, 42.85], [4.39, 6.54, 41.93], [5.89, 8.82, 41.47], [4.39, 9.69, 40.56], [5.9, 6.0, 39.74], [4.4, 8.26, 39.28], [6.0, 7.39, 38.46], [4.56, 6.44, 37.58], [5.74, 8.72, 37.08], [4.22, 9.48, 36.09], [0.31, 6.24, 35.21], [4.39, 3.43, 52.92], [5.89, 2.94, 51.96], [4.4, 1.75, 51.17], [5.89, 4.14, 50.59], [4.39, 5.17, 49.72], [5.89, 1.4, 48.82], [4.4, 3.68, 48.32], [5.89, 2.85, 47.42], [4.39, 1.98, 46.5], [5.89, 4.26, 46.04], [4.39, 5.13, 45.13], [5.89, 1.44, 44.22], [4.4, 3.72, 43.76], [5.89, 2.85, 42.85], [4.39, 1.98, 41.93], [5.89, 4.26, 41.47], [4.39, 5.13, 40.56], [5.88, 1.42, 39.62], [4.4, 3.74, 39.13], [5.89, 2.94, 38.22], [4.38, 1.9, 37.3], [5.96, 4.14, 36.78], [4.79, 5.35, 35.97], [5.55, 1.39, 34.8], [4.39, 12.56, 52.92], [5.89, 12.07, 51.96], [4.4, 10.87, 51.17], [5.89, 13.26, 50.59], [4.39, 0.61, 49.72], [5.89, 10.53, 48.82], [4.4, 12.8, 48.32], [5.89, 11.97, 47.42], [4.39, 11.1, 46.5], [5.89, 13.38, 46.04], [4.39, 0.57, 45.13], [5.89, 10.56, 44.22], [4.4, 12.84, 43.76], [5.89, 11.97, 42.85], [4.39, 11.1, 41.93], [5.89, 13.38, 41.47], [4.39, 0.57, 40.56], [5.87, 10.58, 39.55], [4.33, 12.83, 39.0], [5.83, 11.93, 38.21], [4.31, 11.04, 37.08], [5.77, 13.34, 36.66], [4.33, 0.68, 35.99], [5.54, 9.26, 34.75]], "largest_force_eV_per_A": 0.032}, "notes_on_the_results": {"warnings": ["The slab of NbO₂ carries a field, by which its levels are put 0.17 eV higher at the interface than in its middle. The values are less sure for that.", "Alone, the slab of NbO₂ has states deep in its gap, as a face that isn't fully reconstructed does. Its bare levels, the dipole and the work may therefore be far from a real surface's, and so may the line-up where the crystals hardly bond.", "The slab of TiO₂ carries a field, by which its levels are put 0.17 eV lower at the interface than in its middle. The values are less sure for that.", "The joined cell has next to no gap in r²SCAN, so the offsets depend on how the states there are filled.", "The joined cell has rearranged, moving an atom of O in TiO₂ by 1.4 Å, and another search could end elsewhere."]}, "run_times": ["structure search with the learned potential PET-MAD and D3 (336 atoms): 1,010 s on 16 vCPUs (AMD EPYC).", "r²SCAN+rVV10 potentials and edges of a bulk crystal in our DFT code, 2 runs (6 to 48 atoms): 4 to 22 s each on 16 vCPUs (AMD EPYC).", "HSE06 band edges of a bulk crystal in our DFT code (48 atoms): 22 s on 60 vCPUs (AMD EPYC).", "HSE06 band edges of a bulk crystal in our DFT code (6 atoms): 6 s on 16 vCPUs (AMD EPYC).", "r²SCAN+rVV10 relaxation of a slab in our DFT code, 2 runs (336 atoms): 1,986 to 3,692 s each on 60 vCPUs (Intel Xeon).", "r²SCAN+rVV10 single point of a slab in our DFT code, 2 runs (336 atoms): 432 to 606 s each on 60 vCPUs (Intel Xeon).", "r²SCAN+rVV10 relaxation of a slab in our DFT code, 3 runs (144 to 192 atoms): 106 to 1,302 s each on 16 vCPUs (Intel Xeon).", "r²SCAN+rVV10 single point of a slab in our DFT code, 3 runs (144 to 192 atoms): 69 to 182 s each on 16 vCPUs (Intel Xeon)."]}